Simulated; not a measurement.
{"property": "nucleation of a metal on a surface: a small cluster, flat against heaped", "metal": "Ag", "atoms": 3, "substrate": "θ-TaN(0001), with a full layer of NH in the places of the next N", "series": ["Ag clusters on θ-TaN(0001), with a full layer of NH in the places of the next N, by the number of atoms", "Clusters of 3 atoms on θ-TaN(0001), with a full layer of NH in the places of the next N, by the metal", "Clusters of 3 Ag atoms, by the substrate"], "slab": "The slab was cut from the bulk crystal, with 7 atomic layers, and Ta outermost on both sides before its top was covered. The lowest 3 are held at the bulk's places. Its cell has 108 atoms. θ-TaN has the structure of WC, and isn't the usual hexagonal phase, ε. Barrier films are mostly cubic or amorphous. The full, ordered layer is an idealised ending.", "method": "Plane-wave PAW DFT, with a dipole correction, a 3×3 k-mesh and 0.15 eV of Gaussian smearing, from which the energies are extrapolated to none. PBEsol (cutoff 510 eV) chose the structures. r²SCAN+rVV10 (510 eV) and RPBE (510 eV) relaxed those again wherever they give a value, with no wider search. All are on r²SCAN+rVV10's lattice. In the DFT code each final energy had a search for lower electronic states with collinear spins, which doesn't try every magnetic order. There is no spin–orbit, zero-point or thermal term, and no vibrations were calculated. The free atom is in each method's lowest state, which needn't be the real atom's.", "search": "The learned potentials PET-MAD-S v1.6.0 and PET-OMat-S v1.0.0 (with D3) and a third one relaxed 370 random, grown and altered starts, and any that split or came within 4.3 Å of its periodic image was dropped. PBEsol at 450 eV on a 2×2 k-mesh shifted off Γ began to relax 18 of their low structures, and went on with 8, of which 3 had the full settings. A potential also chose some of the relaxations' steps, but every structure here ends on DFT's own forces (at most 0.06 eV/Å, or 0.08 in the other relaxed methods). In r²SCAN+rVV10 the lone adatom is a lower one, at another site or spin than the one that is printed, from a separate search for its diffusion in the same cell. The clusters had no such search, so that is left out of the agreement on the binding's sign.", "definitions": "A cluster is heaped if an atom sits on top of others, or stands over 1.2 Å above one and clearly further from the slab, so an upright one counts. Any other is called flat, and can be tilted, puckered or even three-dimensional. Either may be a saddle. One under which a bond of the slab has parted counts apart, as reacted. Reactions, alloying and defects weren't searched for. But for their difference, the energies are of the lower of flat and heaped, and a positive binding is a gain.", "known_errors": "This method missed our own marks against measurements. In r²SCAN+rVV10, dimers' binding on metals had a median error of 47% (0.09 eV; always guessing the measured median gives 34%), too strong in 6 of 14, with the right sign in 10 of 11 changes over 0.1 eV. Lone atoms' binding, nearly all on metals, had a median error of 26% (0.53 eV; always guessing the measured median gives 15%), too strong in 21 of 26, with the right sign in 48 of 62 changes over 0.1 eV. Whether the flat cluster of six is the lower gave the observed wetting in 50 of 59 pairs, and wrongly said 'wets' in 9 and 'does not wet' in 0, while guessing that metals alone are wetted gets 50. No nitride, silica or passivated face was among these. A search of twice the effort from another seed, on 25 random pairs of this sort, ended over 0.1 eV lower for 8 of 129 structures and as much higher for 1 (by at most 1.2 eV, or 11% of that one's binding against free atoms). It found 6 forms that the first hadn't, and missed 3. With a denser mesh (and a metal one layer thicker) or a wider sheet, the binding per atom of 12 clusters of four against free atoms moved by at most 0.09 eV (2%). Heaped less flat moved by at most 0.11 eV (10% of its mean size), but for one case whose new search missed the lowest heap, by 2.0 eV.", "doubts": ["Some of these results are doubtful; see the notes after them."], "energies_eV": {"heaped less flat, for the whole cluster (positive if flat is lower)": {"PBEsol": -0.61, "r²SCAN+rVV10": -0.78, "RPBE": 0.29}, "binding per atom, against lone adatoms": {"PBEsol": 1.01, "r²SCAN+rVV10": 0.97, "RPBE": 0.7}, "binding of the last atom, against a lone adatom": {"PBEsol": 1.4, "r²SCAN+rVV10": 1.42, "RPBE": 0.81}, "energy per atom over the bulk metal": {"PBEsol": 1.57, "r²SCAN+rVV10": 1.58, "RPBE": 1.14}, "binding per atom, against free atoms": {"PBEsol": 1.52, "r²SCAN+rVV10": 1.59, "RPBE": 0.88}}, "agreement_on_the_sign": {"heaped less flat, for the whole cluster (positive if flat is lower)": "the methods disagree", "binding per atom, against lone adatoms": "all 2 methods agree"}, "structures_in_PBEsol": {"surface_cell_ang": [[10.15, 0.0], [-5.07, 8.79]], "flat": {"shape": "a line", "raised_atoms": 0, "distances_between_neighbours_ang": [2.59, 2.6], "each_atom's_nearest_in_the_slab_ang": ["H 2.42, H 2.71, H 2.71", "H 2.38", "H 2.50, H 2.63, H 2.67"], "heights_over_the_clean_slab's_highest_atom_but_H_ang": [3.06, 3.09, 3.05], "largest_move_of_a_slab_atom_but_H_ang": 0.03, "bader_charge_e": -0.35, "atoms'_Hirshfeld_moments_muB": [0.0, 0.0, 0.0], "moment_of_the_cell_muB": 0.0, "work_function_eV": 4.58, "binding_within_the_cluster_lifted_off_and_frozen_eV": 2.94, "binding_of_that_frozen_cluster_to_the_slab_eV": 0.99, "distance_to_its_periodic_image_ang": 5.0, "atoms_from_its_middle_ang": ["Ag -1.31 -2.24 -0.01", "Ag 0.00 0.00 0.02", "Ag 1.31 2.24 -0.01"], "nearest_slab_atoms_ang": ["H 0.57 1.02 -2.06", "H -1.97 -3.37 -2.04", "H 2.98 2.40 -2.04", "H 0.56 3.81 -2.04", "H 0.44 -1.93 -2.05", "H -1.93 -0.57 -2.05", "N 0.54 0.97 -3.10", "N -2.00 -3.42 -3.08"]}, "heaped": {"shape": "planar", "raised_atoms": 1, "distances_between_neighbours_ang": [2.61, 2.62, 2.68], "each_atom's_nearest_in_the_slab_ang": ["H 2.20, N 2.27, H 2.37, H 2.38", "N 2.20, H 2.29, H 2.48, H 2.48", "H 3.62"], "heights_over_the_clean_slab's_highest_atom_but_H_ang": [1.86, 2.03, 4.18], "largest_move_of_a_slab_atom_but_H_ang": 0.12, "bader_charge_e": 0.36, "atoms'_Hirshfeld_moments_muB": [0.0, 0.0, 0.0], "moment_of_the_cell_muB": 0.0, "work_function_eV": 3.19, "binding_within_the_cluster_lifted_off_and_frozen_eV": 3.04, "binding_of_that_frozen_cluster_to_the_slab_eV": 1.51, "distance_to_its_periodic_image_ang": 7.5, "atoms_from_its_middle_ang": ["Ag -1.29 -0.01 -0.83", "Ag 1.39 -0.03 -0.66", "Ag -0.10 0.04 1.49"], "nearest_slab_atoms_ang": ["N 2.44 -0.03 -2.59", "H -3.28 -0.03 -1.76", "N -2.69 -0.03 -2.61", "H 3.28 -0.02 -1.95", "H 0.02 1.77 -1.69", "H 0.01 -1.82 -1.69", "N -0.06 1.51 -2.68", "N -0.06 -1.56 -2.68", "Ta -0.92 -0.03 -3.87", "H 2.47 2.91 -1.67", "H 2.48 -2.98 -1.67", "H -2.60 2.90 -1.68", "H -2.61 -2.96 -1.68"]}}, "lone_adatom": {"binding_against_the_free_atom_eV": {"PBEsol": 0.51, "r²SCAN+rVV10": 0.62, "RPBE": 0.17}, "in_PBEsol": {"each_atom's_nearest_in_the_slab_ang": ["H 2.33, H 2.33, H 2.38"], "heights_over_the_clean_slab's_highest_atom_but_H_ang": [2.78], "largest_move_of_a_slab_atom_but_H_ang": 0.02, "bader_charge_e": -0.21, "atoms'_Hirshfeld_moments_muB": [0.0], "moment_of_the_cell_muB": 0.0, "work_function_eV": 3.95}}, "free_atom's_unpaired_electrons": {"PBEsol": 1.0, "r²SCAN+rVV10": 1.0, "RPBE": 1.0}, "bulk_metal_cohesive_energy_eV": {"PBEsol": 3.09, "r²SCAN+rVV10": 3.17, "RPBE": 2.02}, "clean_slab_in_PBEsol": {"work_function_eV": 2.85}, "other_runs": "Those of the lone adatom, the clean slab and the other references are in this pair's record of two atoms, and each smaller cluster's in its own.", "notes_on_the_results": {"doubts": ["The lone adatom is only metastable. A separate search found one that stretches or opens a bond of the surface, and is more strongly bound by 0.20 eV in r²SCAN+rVV10 (24% of its binding).", "The program questioned the state or energy of the lone adatom in r²SCAN+rVV10 (lower_energy_magnetic_state, unconfirmed_state), the flat cluster of 2 in r²SCAN+rVV10 (lower_energy_magnetic_state), the heaped cluster of 2 in r²SCAN+rVV10 (lower_energy_magnetic_state), the flat cluster in r²SCAN+rVV10 (lower_energy_magnetic_state), the heaped cluster in r²SCAN+rVV10 (lower_energy_magnetic_state) and the clean slab in r²SCAN+rVV10 (lower_energy_magnetic_state).", "The clean slab is magnetic in r²SCAN+rVV10, which may be an artefact, and the energies there include whatever of that magnetism the metal quenches."]}, "run_times": ["relaxations with a learned potential, and not DFT, 4 runs (111 atoms): 1 to 25 s each on one shared H100.", "search for a cluster's structures on the learned potential PET-MAD-S v1.6.0 (111 atoms): 367 s on 8 vCPUs (AMD EPYC).", "search for a cluster's structures on the learned potential PET-OMat-S v1.0.0 (111 atoms): 247 s on 8 vCPUs (AMD EPYC).", "PBEsol points of a first look at a cluster, in the DFT code, 6 runs (111 atoms): 89 to 528 s each on 8 vCPUs (AMD EPYC, Intel Xeon).", "PBEsol points of a first look at a cluster (first steps chosen on PET-MAD-S v1.6.0, corrected to them), in the DFT code, 5 runs (111 atoms): 100 to 536 s each on 8 vCPUs (AMD EPYC, Intel Xeon).", "PBEsol points of a first look at a cluster (first steps chosen on PET-OMat-S v1.0.0, corrected to them), in the DFT code, 7 runs (111 atoms): 98 to 313 s each on 8 vCPUs (AMD EPYC, Intel Xeon).", "PBEsol points that relax a cluster (first steps chosen on PET-OMat-S v1.0.0, corrected to them), in the DFT code, 3 runs (111 atoms): 73 to 236 s each on 8 vCPUs (AMD EPYC, AMD EPYC 9755, Intel Xeon).", "PBEsol points that relax a cluster, with the search for lower states (first steps chosen on PET-OMat-S v1.0.0, corrected to them), in the DFT code (111 atoms): 1,330 s on 32 vCPUs (Intel Xeon).", "PBEsol points that relax a cluster, with the search for lower states (first steps chosen on PET-MAD-S v1.6.0, corrected to them), in the DFT code, 2 runs (111 atoms): 777 to 1,002 s each on 32 vCPUs (Intel Xeon).", "r²SCAN+rVV10 points that relax a cluster, with the search for lower states (first steps chosen on PET-MAD-S v1.6.0, corrected to them), in the DFT code, 2 runs (111 atoms): 3,633 to 10,284 s each on 32 vCPUs (Intel Xeon).", "RPBE points that relax a cluster, with the search for lower states (first steps chosen on PET-MAD-S v1.6.0, corrected to them), in the DFT code, 2 runs (111 atoms): 1,550 to 1,765 s each on 32 vCPUs (AMD EPYC 9755, Intel Xeon).", "PBEsol single points of a cluster lifted off its slab, with the search for lower states, in the DFT code, 2 runs (3 atoms): 30 to 40 s each on 8 vCPUs (AMD EPYC, Intel Xeon)."]}